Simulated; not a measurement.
{"title": "Ordered monolayers of R–COOH (R = dodecyl) on bare Ti(0001)", "method": "Plane-wave PAW DFT in VASP 6.6.1, at 0 K with no vibrations. rev-vdW-DF2 relaxed the structures, and r²SCAN+rVV10, optB88-vdW and BEEF-vdW are single points on those. The three vdW-DFs use VASP's recommended PAW datasets at 500 eV, and r²SCAN+rVV10 harder ones at 600 eV. The single points have real-space projectors, a dipole correction and on a metal a finer mesh of k-points than the relaxations. Smearing is Gaussian, of 0.15 eV on a metal and otherwise 0.03, and energies are extrapolated to none. At each density, rigid molecules with extended chains were packed from random starts, the learned potential PET-MAD-S with D3 relaxed and varied the best of those, and DFT relaxed the lowest few. The free molecule is the lowest of up to four conformers, with its chain extended. A second search on the potential began from the lowest arrangements of the heads and their protons that it had found with ethyl tails.", "known_errors": "This kind of calculation missed our marks against measured monolayers, each of which was compared at its measured density, or else at the one with the lowest energy per molecule. For 33 layers the change of work function was off by 0.5 to 0.6 eV (69 to 87%, by the functional), mostly too negative, which is about as poor as guessing one value. Only 8 of those were measured from a clean face, and there rev-vdW-DF2 was off by 0.4 eV (56%). The tilts of 22 were off by 23° (109%), mostly too large. The thicknesses of 13 were off by 18%, and the densities of 18 by 19%, both mostly too small. The energies are unchecked. A second, harder search of 55 random layers found a packing over 0.1 eV lower for 3 of them, by up to 0.3 eV (16%). It moved their changes of work function, which depend strongly on the packing, by about 0.14 eV (12%) on average, and by up to 1.6 eV. Finer k-points moved 16 layers' energies by at most 0.02 eV (0.3% on average). The layer is a perfect crystal with at most three molecules in its cell, on a flat face. So small a cell can space the heads unevenly, which overstates a layer's crowding. A real layer has disordered chains, domains and pinholes, and may rebuild the face, as thiolates do on Cu, Ag and Au by binding adatoms. The search started from the stated form of the head, with acidic protons free to move, so another form may be lower. No barrier to forming the layer, or to its falling apart, was calculated. The energies leave out the entropy that a gas loses on binding, and any solvent, so they don't by themselves say which density forms. ", "face": {"name": "bare Ti(0001)", "made": "The slab was cut from the bulk crystal, with 4 atomic layers. The lowest 2 are held at the bulk's places. It keeps the lattice constants of r²SCAN+rVV10, and was relaxed again in each layer's own cell.", "caveat": "This slab's lowest state is magnetic in r²SCAN+rVV10, and more weakly so in RPBE, which wasn't checked against a measurement. The values here are with no spin."}, "molecule": {"formula": "C₁₃H₂₆O₂", "smiles": "OC(=O)CCCCCCCCCCCC", "R": "dodecyl"}, "equation": "R–COOH → RCOO* + ½ H₂", "notation": "* marks what is on the face, and a negative energy is downhill from the clean face and the gas. A tilt is from the face's normal, and the thickness runs from the clean face's highest atom to each molecule's highest, both other than H, and is averaged over the cell's molecules. The change of work function is that of the vacuum level over the face, against that under the slab.", "layers": [{"molecules_per_nm²": 5.39, "area_per_molecule_Å²": 18.6, "molecules_in_the_cell": 2, "k_points": "6×9", "energy_of_the_equation_per_molecule_eV": {"rev-vdW-DF2": -5.46, "r²SCAN+rVV10": -5.96, "optB88-vdW": -6.0, "BEEF-vdW": -4.47}, "energy_per_area_in_rev-vdW-DF2_eV_per_nm²": -29.4, "change_of_work_function_eV": {"rev-vdW-DF2": -1.42, "r²SCAN+rVV10": -1.66, "optB88-vdW": -1.35, "BEEF-vdW": -1.25}, "work_function_of_the_clean_slab_eV": {"rev-vdW-DF2": 4.56, "r²SCAN+rVV10": 4.62, "optB88-vdW": 4.58, "BEEF-vdW": 4.53}, "tilt_of_each_tail_degrees": [30, 26], "thickness_Å": 15.3, "gauche_bonds_within_the_cell's_tails": 0, "each_molecule's_bonds_to_the_face_Å": ["O–Ti 2.02, O–Ti 2.05, O–Ti 2.06, O–Ti 2.10, O–Ti 2.18, C–Ti 2.28, C–Ti 2.32, O–Ti 2.42, C–Ti 2.51", "O–Ti 2.05, O–Ti 2.07, O–Ti 2.07, O–Ti 2.12, O–Ti 2.13, O–Ti 2.19, C–Ti 2.31, C–Ti 2.40, C–Ti 2.53"], "packings_relaxed_with_the_potential": 236, "DFT's_other_packings_above_it_eV_per_molecule": [0.22, 0.26, 0.37], "doubts": ["Some of these results are doubtful; see the notes after them."], "notes_on_the_results": {"doubts": ["A carboxylate has bent over, and binds through its carbon too, with two single C–O bonds. Its dipole is unlike the upright form's.", "A run with spin in rev-vdW-DF2, on the relaxations' k-points, kept 2.9 μB a cell, which the values leave out."]}}, {"molecules_per_nm²": 4.49, "area_per_molecule_Å²": 22.3, "molecules_in_the_cell": 1, "k_points": "9×9", "energy_of_the_equation_per_molecule_eV": {"rev-vdW-DF2": -5.83, "r²SCAN+rVV10": -6.33, "optB88-vdW": -6.35, "BEEF-vdW": -5.03}, "energy_per_area_in_rev-vdW-DF2_eV_per_nm²": -26.2, "change_of_work_function_eV": {"rev-vdW-DF2": -1.44, "r²SCAN+rVV10": -1.7, "optB88-vdW": -1.39, "BEEF-vdW": -1.3}, "work_function_of_the_clean_slab_eV": {"rev-vdW-DF2": 4.58, "r²SCAN+rVV10": 4.62, "optB88-vdW": 4.58, "BEEF-vdW": 4.54}, "tilt_of_each_tail_degrees": [40], "thickness_Å": 13.7, "gauche_bonds_within_the_cell's_tails": 0, "each_molecule's_bonds_to_the_face_Å": ["O–Ti 2.06, O–Ti 2.06, O–Ti 2.07, O–Ti 2.11, O–Ti 2.19, O–Ti 2.26, C–Ti 2.31, C–Ti 2.33, C–Ti 2.51"], "packings_relaxed_with_the_potential": 226, "DFT's_other_packings_above_it_eV_per_molecule": [0.0, 0.17], "doubts": ["Some of these results are doubtful; see the notes after them."], "notes_on_the_results": {"doubts": ["A carboxylate has bent over, and binds through its carbon too, with two single C–O bonds. Its dipole is unlike the upright form's.", "A run with spin in rev-vdW-DF2, on the relaxations' k-points, kept 2.1 μB a cell, which the values leave out."]}}, {"molecules_per_nm²": 3.85, "area_per_molecule_Å²": 26.0, "molecules_in_the_cell": 2, "k_points": "4×8", "energy_of_the_equation_per_molecule_eV": {"rev-vdW-DF2": -5.86, "r²SCAN+rVV10": -6.32, "optB88-vdW": -6.35, "BEEF-vdW": -5.17}, "energy_per_area_in_rev-vdW-DF2_eV_per_nm²": -22.5, "change_of_work_function_eV": {"rev-vdW-DF2": -1.44, "r²SCAN+rVV10": -1.7, "optB88-vdW": -1.39, "BEEF-vdW": -1.31}, "work_function_of_the_clean_slab_eV": {"rev-vdW-DF2": 4.59, "r²SCAN+rVV10": 4.62, "optB88-vdW": 4.58, "BEEF-vdW": 4.53}, "tilt_of_each_tail_degrees": [48, 45], "thickness_Å": 12.5, "gauche_bonds_within_the_cell's_tails": 0, "each_molecule's_bonds_to_the_face_Å": ["O–Ti 2.05, O–Ti 2.07, O–Ti 2.10, O–Ti 2.10, O–Ti 2.20, O–Ti 2.23, C–Ti 2.28, C–Ti 2.33, C–Ti 2.51", "O–Ti 2.05, O–Ti 2.07, O–Ti 2.08, O–Ti 2.11, O–Ti 2.19, O–Ti 2.27, C–Ti 2.32, C–Ti 2.34, C–Ti 2.52"], "packings_relaxed_with_the_potential": 240, "DFT's_other_packings_above_it_eV_per_molecule": [0.0, 0.23, 0.33], "doubts": ["Some of these results are doubtful; see the notes after them."], "notes_on_the_results": {"doubts": ["A carboxylate has bent over, and binds through its carbon too, with two single C–O bonds. Its dipole is unlike the upright form's.", "A run with spin in rev-vdW-DF2, on the relaxations' k-points, kept 3.9 μB a cell, which the values leave out."]}}], "between_the_densities": {"molecules_per_nm²_with_the_lowest_energy_per_molecule": {"rev-vdW-DF2": 3.85, "r²SCAN+rVV10": 4.49, "optB88-vdW": 4.49, "BEEF-vdW": 3.85}, "one_density_is_within_0.05_eV_of_the_lowest_in_every_method": true, "energy_of_each_added_molecule_eV": {"from 3.85 to 4.49 per nm²": {"rev-vdW-DF2": -5.7, "r²SCAN+rVV10": -6.4, "optB88-vdW": -6.4, "BEEF-vdW": -4.2}, "from 4.49 to 5.39 per nm²": {"rev-vdW-DF2": -3.6, "r²SCAN+rVV10": -4.1, "optB88-vdW": -4.3, "BEEF-vdW": -1.7}}, "note": "An added molecule's energy is a small difference between two layers, which magnifies their errors several times."}, "structure_of_one_layer": {"molecules_per_nm²": 4.49, "cell_Å": [[4.391, 2.535, 0.0], [-4.391, 2.535, 0.0], [0.0, 0.0, 42.0]], "atoms_Å": ["Ti 0.00 1.69 1.00 held", "Ti 1.46 0.85 3.31 held", "Ti 0.00 1.50 5.72", "Ti -2.91 3.31 8.01", "Ti 2.93 1.69 1.00 held", "Ti 0.00 3.38 3.31 held", "Ti -1.61 4.28 5.65", "Ti -0.00 3.39 7.66", "Ti -2.93 1.69 1.00 held", "Ti -1.46 0.85 3.31 held", "Ti 1.62 4.28 5.66", "Ti 2.91 3.31 8.03", "O 1.19 2.50 9.10", "C 0.03 1.71 9.54", "O -1.16 2.46 9.17", "C 0.14 1.43 11.02", "C -0.91 0.47 11.57", "C -0.54 -0.02 12.97", "C -1.55 -0.99 13.58", "C -1.10 -1.54 14.94", "C -2.09 -2.51 15.57", "C -1.61 -3.08 16.90", "C -2.60 -4.05 17.54", "C -2.10 -4.62 18.88", "C -3.09 -5.58 19.54", "C -2.60 -6.12 20.88", "C -3.59 -7.07 21.55", "H 1.14 0.98 11.16", "H 0.13 2.39 11.58", "H -1.91 0.96 11.58", "H -1.00 -0.40 10.89", "H -0.41 0.85 13.64", "H 0.45 -0.51 12.92", "H -1.71 -1.84 12.88", "H -2.53 -0.49 13.69", "H -0.12 -2.04 14.82", "H -0.92 -0.69 15.63", "H -2.29 -3.35 14.86", "H -3.07 -2.01 15.71", "H -1.41 -2.25 17.60", "H -0.64 -3.59 16.75", "H -3.57 -3.54 17.70", "H -2.80 -4.89 16.84", "H -1.89 -3.78 19.57", "H -1.13 -5.13 18.72", "H -4.06 -5.07 19.68", "H -3.29 -6.43 18.86", "H -1.63 -6.63 20.74", "H -2.39 -5.27 21.56", "H -3.21 -7.45 22.51", "H -3.80 -7.94 20.90", "H -4.55 -6.56 21.74"]}, "run_times": ["rev-vdW-DF2 relaxation of a molecule in VASP, with the learned potential PET-MAD-S choosing the steps, 2 runs (41 atoms): 335 to 336 s each on 32 vCPUs (AMD EPYC).", "single points of a molecule in VASP, in rev-vdW-DF2, optB88-vdW, BEEF-vdW (41 atoms): 373 s on 32 vCPUs (AMD EPYC).", "single points of a molecule in VASP, in r²SCAN+rVV10 (41 atoms): 443 s on 32 vCPUs (AMD EPYC).", "rev-vdW-DF2 relaxation of a molecule in VASP, with the learned potential PET-MAD-S choosing the steps (2 atoms): 160 s on 8 vCPUs (AMD EPYC).", "single points of a molecule in VASP, in rev-vdW-DF2, optB88-vdW, BEEF-vdW (2 atoms): 206 s on 8 vCPUs (AMD EPYC).", "single points of a molecule in VASP, in r²SCAN+rVV10 (2 atoms): 183 s on 8 vCPUs (AMD EPYC).", "search over packings with the learned potential PET-MAD-S and D3, 12 runs (40 to 108 atoms): 158 to 700 s each on 32 vCPUs (AMD EPYC, Intel Xeon).", "rev-vdW-DF2 relaxation in VASP, with the learned potential PET-MAD-S choosing the steps, 11 runs (52 to 108 atoms): 937 to 5,336 s each on 32 vCPUs (AMD EPYC, Intel Xeon).", "rev-vdW-DF2 relaxation in VASP, with the learned potential PET-MAD-S choosing the steps, 6 runs (12 to 28 atoms): 1,025 to 2,629 s each on 16 vCPUs (AMD EPYC, Intel Xeon).", "single points in VASP, in rev-vdW-DF2, optB88-vdW, BEEF-vdW, 3 runs (52 to 108 atoms): 2,384 to 4,366 s each on 32 vCPUs (AMD EPYC, Intel Xeon).", "single points in VASP, in r²SCAN+rVV10, 6 runs (12 to 108 atoms): 5,354 to 13,635 s each on 32 vCPUs (AMD EPYC, Intel Xeon).", "single points in VASP, in rev-vdW-DF2, with spin, 3 runs (52 to 108 atoms): 831 to 2,233 s each on 32 vCPUs (AMD EPYC).", "single points in VASP, in rev-vdW-DF2, optB88-vdW, BEEF-vdW, 3 runs (12 to 28 atoms): 2,627 to 6,093 s each on 16 vCPUs (AMD EPYC).", "search over packings with the learned potential PET-MAD-S and D3, 6 runs (22 to 52 atoms): 115 to 302 s each on 16 vCPUs (AMD EPYC, Intel Xeon)."]}